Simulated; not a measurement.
{"formula": "YBiO3", "space_group": "C2/c", "property": "infrared spectrum", "method": {"name": "r²SCAN, from the harmonic vibrations at Γ and the Born charges", "program": "dft", "known_error": "In our tests of r²SCAN on 200 measured infrared and Raman lines of 41 crystals, half of the frequencies were within 1.6% and nine in ten within 7%, soft ones worst, but no intensity was compared with a measurement."}, "notes": ["By symmetry, the optical modes are 13Ag + 14Bg, seen in Raman spectra alone; and 15Au + 15Bu, seen in infrared spectra alone.", "Only a few kinds of bond are examined in naming a mode's motion, so it may also stretch others.", "The lines are at their harmonic, transverse frequencies. Stability away from Γ wasn't calculated. Intensities are areas, averaged over directions and for a mole of the formula as it's written. A relative one has the largest as 100, and is null where symmetry forbids the line. Brackets give the direction of the field that is absorbed. Only the main shares of the kinetic energy are given.", "The values leave out spin–orbit coupling.", "The remaining notes are on the crystal's structure and ground state.", "With spin–orbit coupling a gap in r²SCAN is usually too narrow, so it needn't be nearer the real one than the gap without."], "caution": "Some of these results are doubtful; see the notes after them.", "values": {"infrared_active_lines": 30, "strongest_line_cm-1": 399, "its_intensity_km_per_mol": 598, "total_intensity_km_per_mol": 4226, "highest_polar_longitudinal_frequency_cm-1": 614, "lines": [{"frequency_cm-1": 44, "symmetry": "Bu (⊥ b)", "relative_intensity": 12, "raman_active": false, "kinetic_energy": "O 60%, Y 21%, Bi 19%"}, {"frequency_cm-1": 45, "symmetry": "Bg", "relative_intensity": null, "raman_active": true, "kinetic_energy": "Bi 70%, O 25%"}, {"frequency_cm-1": 50, "symmetry": "Ag", "relative_intensity": null, "raman_active": true, "kinetic_energy": "Bi 74%"}, {"frequency_cm-1": 55, "symmetry": "Au (∥ b)", "relative_intensity": 0, "raman_active": false, "kinetic_energy": "Bi 85%"}, {"frequency_cm-1": 66, "symmetry": "Bu (⊥ b)", "relative_intensity": 4, "raman_active": false, "kinetic_energy": "Bi 76%"}, {"frequency_cm-1": 68, "symmetry": "Au (∥ b)", "relative_intensity": 1, "raman_active": false, "kinetic_energy": "Bi 87%"}, {"frequency_cm-1": 82, "symmetry": "Ag", "relative_intensity": null, "raman_active": true, "kinetic_energy": "Bi 90%"}, {"frequency_cm-1": 85, "symmetry": "Bg", "relative_intensity": null, "raman_active": true, "kinetic_energy": "Bi 73%, O 19%"}, {"frequency_cm-1": 101, "symmetry": "Bg", "relative_intensity": null, "raman_active": true, "kinetic_energy": "Bi 68%, O 19%"}, {"frequency_cm-1": 110, "symmetry": "Bg", "relative_intensity": null, "raman_active": true, "kinetic_energy": "O 53%, Bi 45%"}, {"frequency_cm-1": 111, "symmetry": "Au (∥ b)", "relative_intensity": 1, "raman_active": false, "kinetic_energy": "Y 60%, O 28%"}, {"frequency_cm-1": 113, "symmetry": "Ag", "relative_intensity": null, "raman_active": true, "kinetic_energy": "Bi 93%"}, {"frequency_cm-1": 132, "symmetry": "Bu (⊥ b)", "relative_intensity": 7, "raman_active": false, "kinetic_energy": "Y 51%, Bi 30%, O 18%"}, {"frequency_cm-1": 162, "symmetry": "Au (∥ b)", "relative_intensity": 3, "raman_active": false, "kinetic_energy": "O 58%, Y 41%"}, {"frequency_cm-1": 173, "symmetry": "Bu (⊥ b)", "relative_intensity": 11, "raman_active": false, "kinetic_energy": "Y 65%, O 24%"}, {"frequency_cm-1": 173, "symmetry": "Bg", "relative_intensity": null, "raman_active": true, "kinetic_energy": "Y 83%"}, {"frequency_cm-1": 175, "symmetry": "Au (∥ b)", "relative_intensity": 4, "raman_active": false, "kinetic_energy": "Y 50%, O 39%"}, {"frequency_cm-1": 189, "symmetry": "Bu (⊥ b)", "relative_intensity": 5, "raman_active": false, "kinetic_energy": "Y 67%, O 28%"}, {"frequency_cm-1": 195, "symmetry": "Ag", "relative_intensity": null, "raman_active": true, "kinetic_energy": "Y 71%, Bi 15%"}, {"frequency_cm-1": 204, "symmetry": "Bu (⊥ b)", "relative_intensity": 13, "raman_active": false, "kinetic_energy": "O 74%, Y 23%"}, {"frequency_cm-1": 212, "symmetry": "Bg", "relative_intensity": null, "raman_active": true, "kinetic_energy": "Y 72%, O 15%"}, {"frequency_cm-1": 212, "symmetry": "Au (∥ b)", "relative_intensity": 0, "raman_active": false, "kinetic_energy": "Y 76%, O 16%"}, {"frequency_cm-1": 214, "symmetry": "Ag", "relative_intensity": null, "raman_active": true, "kinetic_energy": "O 90%"}, {"frequency_cm-1": 224, "symmetry": "Bu (⊥ b)", "relative_intensity": 19, "raman_active": false, "kinetic_energy": "Y 82%"}, {"frequency_cm-1": 224, "symmetry": "Au (∥ b)", "relative_intensity": 8, "raman_active": false, "kinetic_energy": "Y 72%, O 25%"}, {"frequency_cm-1": 237, "symmetry": "Ag", "relative_intensity": null, "raman_active": true, "kinetic_energy": "O 86%"}, {"frequency_cm-1": 237, "symmetry": "Bu (⊥ b)", "relative_intensity": 66, "raman_active": false, "kinetic_energy": "O 49%, Y 39%"}, {"frequency_cm-1": 238, "symmetry": "Au (∥ b)", "relative_intensity": 0, "raman_active": false, "kinetic_energy": "O 53%, Y 39%"}, {"frequency_cm-1": 245, "symmetry": "Bu (⊥ b)", "relative_intensity": 42, "raman_active": false, "kinetic_energy": "Y 68%, O 30%"}, {"frequency_cm-1": 246, "symmetry": "Bg", "relative_intensity": null, "raman_active": true, "kinetic_energy": "O 87%"}, {"frequency_cm-1": 299, "symmetry": "Bg", "relative_intensity": null, "raman_active": true, "kinetic_energy": "O 94%"}, {"frequency_cm-1": 313, "symmetry": "Au (∥ b)", "relative_intensity": 64, "raman_active": false, "kinetic_energy": "O 82%"}, {"frequency_cm-1": 344, "symmetry": "Ag", "relative_intensity": null, "raman_active": true, "kinetic_energy": "O 97%"}, {"frequency_cm-1": 360, "symmetry": "Bu (⊥ b)", "relative_intensity": 74, "raman_active": false, "kinetic_energy": "O 90%", "motion": "stretches Bi–O and Y–O"}, {"frequency_cm-1": 378, "symmetry": "Au (∥ b)", "relative_intensity": 5, "raman_active": false, "kinetic_energy": "O 96%", "motion": "stretches Bi–O"}, {"frequency_cm-1": 381, "symmetry": "Bu (⊥ b)", "relative_intensity": 97, "raman_active": false, "kinetic_energy": "O 93%", "motion": "stretches Bi–O"}, {"frequency_cm-1": 386, "symmetry": "Bg", "relative_intensity": null, "raman_active": true, "kinetic_energy": "O 95%", "motion": "stretches Bi–O"}, {"frequency_cm-1": 386, "symmetry": "Au (∥ b)", "relative_intensity": 41, "raman_active": false, "kinetic_energy": "O 95%", "motion": "stretches Y–O"}, {"frequency_cm-1": 394, "symmetry": "Ag", "relative_intensity": null, "raman_active": true, "kinetic_energy": "O 96%", "motion": "stretches Bi–O and Y–O"}, {"frequency_cm-1": 399, "symmetry": "Bu (⊥ b)", "relative_intensity": 100, "raman_active": false, "kinetic_energy": "O 93%", "motion": "stretches Y–O"}, {"frequency_cm-1": 411, "symmetry": "Bg", "relative_intensity": null, "raman_active": true, "kinetic_energy": "O 97%", "motion": "stretches Y–O"}, {"frequency_cm-1": 412, "symmetry": "Ag", "relative_intensity": null, "raman_active": true, "kinetic_energy": "O 97%", "motion": "stretches Y–O"}, {"frequency_cm-1": 417, "symmetry": "Au (∥ b)", "relative_intensity": 60, "raman_active": false, "kinetic_energy": "O 93%", "motion": "stretches Y–O"}, {"frequency_cm-1": 435, "symmetry": "Bu (⊥ b)", "relative_intensity": 24, "raman_active": false, "kinetic_energy": "O 94%", "motion": "stretches Y–O"}, {"frequency_cm-1": 435, "symmetry": "Au (∥ b)", "relative_intensity": 0, "raman_active": false, "kinetic_energy": "O 94%", "motion": "stretches Bi–O and Y–O"}, {"frequency_cm-1": 436, "symmetry": "Ag", "relative_intensity": null, "raman_active": true, "kinetic_energy": "O 98%", "motion": "stretches Y–O"}, {"frequency_cm-1": 447, "symmetry": "Ag", "relative_intensity": null, "raman_active": true, "kinetic_energy": "O 96%", "motion": "stretches Bi–O"}, {"frequency_cm-1": 451, "symmetry": "Bg", "relative_intensity": null, "raman_active": true, "kinetic_energy": "O 97%", "motion": "stretches Y–O"}, {"frequency_cm-1": 480, "symmetry": "Bg", "relative_intensity": null, "raman_active": true, "kinetic_energy": "O 97%", "motion": "stretches Y–O and Bi–O"}, {"frequency_cm-1": 496, "symmetry": "Bu (⊥ b)", "relative_intensity": 10, "raman_active": false, "kinetic_energy": "O 98%", "motion": "stretches Y–O"}, {"frequency_cm-1": 516, "symmetry": "Bg", "relative_intensity": null, "raman_active": true, "kinetic_energy": "O 98%", "motion": "stretches Y–O"}, {"frequency_cm-1": 523, "symmetry": "Ag", "relative_intensity": null, "raman_active": true, "kinetic_energy": "O 98%", "motion": "stretches Bi–O and Y–O"}, {"frequency_cm-1": 535, "symmetry": "Bu (⊥ b)", "relative_intensity": 30, "raman_active": false, "kinetic_energy": "O 96%", "motion": "stretches Bi–O"}, {"frequency_cm-1": 542, "symmetry": "Au (∥ b)", "relative_intensity": 3, "raman_active": false, "kinetic_energy": "O 96%", "motion": "stretches Bi–O and Y–O"}, {"frequency_cm-1": 587, "symmetry": "Au (∥ b)", "relative_intensity": 0, "raman_active": false, "kinetic_energy": "O 96%", "motion": "stretches Y–O"}, {"frequency_cm-1": 614, "symmetry": "Ag", "relative_intensity": null, "raman_active": true, "kinetic_energy": "O 100%", "motion": "stretches Y–O"}, {"frequency_cm-1": 622, "symmetry": "Bg", "relative_intensity": null, "raman_active": true, "kinetic_energy": "O 94%", "motion": "stretches Y–O"}]}, "structure": {"cell": {"a": 10.43, "b": 6.217, "c": 10.649, "beta": 108.51}, "sites": [["Y", "4c", 0.25, 0.25, 0], ["Y", "4e", 0, 0.2505, 0.25], ["Bi", "8f", 0.1363, 0.1623, 0.6357], ["O", "8f", 0.0765, 0.1672, 0.0787], ["O", "8f", 0.1492, 0.0371, 0.8253], ["O", "8f", 0.1709, 0.4577, 0.367]], "relaxed_in": "r²SCAN", "starting_structure": "a guess, made by putting other elements into another crystal's structure, and relaxing or resizing it with learned potentials"}, "ground_state": {"method": "r²SCAN", "program": "dft", "energy_above_hull_meV_per_atom": 51, "magnetic_order": "none"}, "notes_on_the_results": {"notes": ["The second strongest line, at 381 cm⁻¹, is 97% as strong as the strongest, so a small error could make them change places.", "The Born charges, as means over directions and each element's atoms, are 3.91 for Y, 3.45 for Bi and −2.45 for O. A line's dipole needn't follow from the mean Born charges, since their principal values run from 2.63 to 4.79 for Y, from 2.69 to 4.03 for Bi and from −3.34 to −1.50 for O.", "The remaining notes are on the crystal's structure and ground state.", "Only estimates put some other structures of this formula higher, so one may still be lower. They rest on stored DFT results in the DFT code's r²SCAN+D4, shifted by a fit to the scale of the DFT code's r²SCAN. Only the shift depends on structures that a learned potential relaxed.", "Without spin–orbit coupling, a wide gap in r²SCAN of an oxide of Bi is typically within about 10% of the measured edge of absorption."]}, "run_times": {"this_property": ["r²SCAN DFPT Γ-point phonons, permittivity and Born charges with their ground state (20 atoms, 30 k-points, further k-points of its own for the field's response): 63 s on 16 vCPUs (AMD EPYC).", "r²SCAN DFPT Γ-point phonons with their ground state (20 atoms, 108 k-points): 80 s on 16 vCPUs (AMD EPYC).", "Together these used 38 vCPU-minutes."]}}